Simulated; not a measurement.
{"material": "P6₃mc AlN(10-10) on P-3m1 Ce₂N₂Se(01-11)", "family": "junctions of semiconductors and insulators", "design": {"substrate": "Ce2N2Se", "film": "AlN", "fit": 1}, "method": "One abrupt interface between two stoichiometric slabs in vacuum, at 0 K, with the film strained to the substrate. Indices are on the axes of each space group's standard setting. Each crystal was relaxed beforehand in r²SCAN+rVV10 in VASP. The learned potential PET-MAD ranked its faces and endings, and with D3 chose the arrangement, and but for magnetic metals and some other magnets set the film's thinning and inner displacements and each slab's far face, which DFT holds as they are. r²SCAN+rVV10 in our DFT code (PAW, 480 eV, dipole correction) relaxed up to 6 Å on each side of the interface, and the same atoms of each slab alone, for up to three pairs of endings. The values are those of the pair with the highest work of separation less the cost of its two cuts, which is the potential's less what the bare slabs gain in DFT. Band edges are those of the unstrained bulk crystals in HSE06, plus any spin–orbit shift from r²SCAN in VASP, lined up by the atoms' potentials in each slab's middle, and followed to the interface along any field there.", "check_against_measurements": {"summary": "The valence offsets were compared with published measurements on 103 pairs, whatever face was measured, and the conduction offsets on 40, many of them derived from measured gaps. They were 0.91 and 0.93 eV off (root mean square). Half of the valence offsets were within 0.38 eV, but 19 missed by over 1 eV, and the worst by 3.9 eV. Sorted afterwards, those with a face that is said to be made neutral by a partly filled plane, or with a warning of a field, did no better than predicting no change, and those with a gap of over 6 eV were about 1.2 eV off. The work and the dipole are unchecked. About a fifth of the library was added after this comparison: most of its magnets, ordered alloys and semimetals, every crystal of over 24 atoms, and those with Pr, Nd or a noble gas.", "properties": {"valence offset": {"bar": "missed, with a mean error in a change of 0.92 eV, against a bar of 0.35 and 1.76 for predicting no change", "least_change_taken_as_resolved": "0.95 eV"}, "conduction offset": {"bar": "missed, with a mean error in a change of 0.70 eV, against a bar of 0.35 and 1.42 for predicting no change", "least_change_taken_as_resolved": "0.95 eV"}}}, "warnings": ["Nothing tests how far the two crystals would react in time, or whether this interface could be grown. Other faces, endings or oxygen contents can give very different values."], "caution": "Some of these results are doubtful; see the notes after them.", "substrate": {"formula": "Ce2N2Se", "space_group": "P-3m1", "lattice_lengths_A": [3.918, 3.918, 6.964], "face": "(01-11)", "cells_in_the_ending": 1, "outer_planes_before_relaxing": "N, Ce₂Se at 0.9 Å, N at 1.8 Å", "on_the_relaxed_bare_face": "each element's outermost atom lies at a depth of 0.0 Å for N, 0.5 Å for Se and 0.5 Å for Ce", "hse06_gap_eV": 1.87, "r2scan_rvv10_gap_without_spin_orbit_coupling_eV": 1.09, "spin_orbit_coupling_included": true, "bare_ionisation_energy_eV": 5.21, "bare_electron_affinity_eV": 3.33}, "film": {"formula": "AlN", "space_group": "P6_3mc", "lattice_lengths_A": [3.102, 3.102, 4.972], "face": "(10-10)", "cells_in_the_ending": 1, "outer_planes_before_relaxing": "AlN, AlN at 0.9 Å, AlN at 2.7 Å", "on_the_relaxed_bare_face": "each element's outermost atom lies at a depth of 0.0 Å for N and 0.2 Å for Al", "note": "The lattice lengths are the unstrained crystal's, and the bare levels the strained film's.", "hse06_gap_eV": 5.64, "r2scan_rvv10_gap_without_spin_orbit_coupling_eV": 4.88, "spin_orbit_coupling_included": false, "bare_ionisation_energy_eV": 6.81, "bare_electron_affinity_eV": 1.17}, "fit": "4 cells of AlN(10-10) on 2 of Ce₂N₂Se(01-11), with [2-423] along [2-1-10], in 60.7 Å² and 192 atoms; the film is strained by +1.0% and −2.5% in the plane and +0.5% along its normal", "values": {"valence_offset_eV": -1.94, "conduction_offset_eV": 1.83, "work_of_separation_J_per_m2": 1.21, "shortest_distance_across_A": 1.53, "interface_dipole_eV": -0.34, "alignment": "straddling (type I), with the lower conduction edge in Ce₂N₂Se and the higher valence edge in Ce₂N₂Se"}, "standard_errors": {}, "definitions": {"valence_offset_eV": "The film's valence edge less the substrate's.", "conduction_offset_eV": "The film's conduction edge less the substrate's.", "work_of_separation_J_per_m2": "The energy to part the interface into two relaxed slabs, with the film still strained.", "shortest_distance_across_A": "The shortest distance between an atom of the substrate and one of the film.", "interface_dipole_eV": "How far joining raises the film's levels against the substrate's, from where a common vacuum level puts them."}, "search": ["the learned potential PET-MAD, with D3's dispersion, relaxed 32 placings, and has a work of separation of 1.54 J/m² for this one", "Ce₂N₂Se ends, before relaxing and in one cell of its face, in N, Ce₂Se at 0.9 Å, N at 1.8 Å", "AlN ends, before relaxing and in one cell of its face, in AlN, AlN at 0.9 Å, AlN at 2.7 Å"], "other_endings": [], "bonding": "shortest distance across 1.53 Å (N–N, the film's atom first); contacts within 1.17 times their covalent radii and 0.7 Å of both atoms' shortest: N–N 1.6 per nm² at 1.53 Å, Al–N 3.3 per nm² at 1.89 Å, Al–Se 1.6 per nm² at 2.54 Å, N–Ce 3.3 per nm² at 2.72–2.85 Å, Al–Ce 3.3 per nm² at 3.37–3.55 Å", "structure": {"cell_A": [[-7.836, 0.0, 0.0], [1.959, -7.747, 0.0], [0.0, 0.0, 56.0]], "symbols": "N Ce Se Ce N N Ce Se Ce N N Ce Se Ce N N Ce Se Ce N N Ce Se Ce N N Ce Se Ce N N Ce Se Ce N N Ce Se Ce N N Ce Se Ce N N Ce Se Ce N N Ce Se Ce N N Ce Se Ce N N Ce Se Ce N N Ce Se Ce N N Ce Se Ce N N Ce Se Ce N Al N Al N Al N Al N Al N Al N Al N Al N Al N Al N Al N Al N Al N Al N Al N Al N Al N Al N Al N Al N Al N Al N Al N Al N Al N Al N Al N Al N Al N Al N Al N Al N Al N Al N Al N Al N Al N Al N Al N Al N Al N Al N Al N Al N Al N Al N Al N Al N Al N Al N Al N Al N Al N Al N Al N Al N", "substrate_atoms": 80, "positions_from_the_learned_potential_A": [[-5.88, -1.61, 7.18], [0.0, -2.63, 7.73], [-5.87, -5.06, 7.66], [-0.0, -7.41, 8.07], [0.0, -0.58, 8.85], [-0.0, -3.2, 9.95], [-5.88, -4.21, 10.71], [0.0, -6.54, 10.89], [0.0, -1.15, 11.04], [-5.88, -2.17, 11.76], [-5.88, -4.72, 13.02], [0.0, -5.71, 13.8], [-0.0, -0.32, 13.91], [-5.88, -2.67, 14.02], [0.0, -3.66, 14.8], [-0.0, -6.21, 16.07], [-5.88, -7.2, 16.85], [-5.88, -1.8, 16.96], [-0.0, -4.15, 17.07], [-5.88, -5.14, 17.85], [-5.88, -7.69, 19.12], [-5.88, -0.94, 19.9], [0.0, -3.29, 20.01], [-5.88, -5.64, 20.12], [0.0, -6.63, 20.9], [-5.88, -1.43, 22.17], [0.0, -2.42, 22.95], [-5.88, -4.77, 23.06], [-0.0, -7.13, 23.18], [0.0, -0.37, 23.95], [-0.02, -2.94, 25.25], [-5.89, -3.96, 25.97], [-0.01, -6.28, 26.22], [-0.01, -0.88, 26.21], [-5.85, -1.86, 26.99], [-5.81, -4.45, 28.28], [0.03, -5.41, 29.26], [-1.92, -7.74, 29.49], [-5.87, -2.27, 29.24], [0.1, -3.25, 29.99], [-1.96, -1.61, 7.18], [-3.92, -2.63, 7.73], [-1.96, -5.06, 7.66], [-3.92, -7.41, 8.07], [-3.92, -0.58, 8.85], [-3.92, -3.2, 9.95], [-1.96, -4.21, 10.71], [-3.92, -6.54, 10.89], [-3.92, -1.15, 11.04], [-1.96, -2.17, 11.76], [-1.96, -4.72, 13.02], [-3.92, -5.71, 13.8], [-3.92, -0.32, 13.91], [-1.96, -2.67, 14.02], [-3.92, -3.66, 14.8], [-3.92, -6.21, 16.07], [-1.96, -7.2, 16.85], [-1.96, -1.8, 16.96], [-3.92, -4.15, 17.07], [-1.96, -5.14, 17.85], [-1.96, -7.69, 19.12], [-1.96, -0.94, 19.9], [-3.92, -3.29, 20.01], [-1.96, -5.64, 20.12], [-3.92, -6.63, 20.9], [-1.96, -1.43, 22.17], [-3.92, -2.42, 22.95], [-1.96, -4.77, 23.06], [-3.92, -7.13, 23.18], [-3.92, -0.37, 23.95], [-3.91, -2.94, 25.23], [-1.95, -3.98, 25.97], [-3.91, -6.29, 26.09], [-3.91, -0.89, 26.2], [-2.0, -1.95, 27.1], [-1.96, -4.49, 28.35], [-3.98, -5.54, 28.86], [-0.01, -0.07, 29.0], [-1.94, -2.49, 29.24], [-4.09, -3.8, 30.44], [-4.97, -7.6, 48.61], [-3.92, -6.2, 48.82], [-4.81, -4.81, 48.03], [-3.68, -3.31, 47.96], [1.57, -6.72, 46.12], [-5.14, -5.22, 46.15], [-6.03, -3.83, 45.26], [-4.9, -2.32, 45.26], [-5.05, -7.69, 43.46], [-3.91, -6.19, 43.46], [-4.8, -4.79, 42.56], [-3.67, -3.29, 42.56], [1.56, -6.73, 40.76], [-5.14, -5.22, 40.76], [-6.03, -3.82, 39.86], [-4.89, -2.32, 39.86], [-5.05, -7.69, 38.06], [-3.91, -6.19, 38.06], [-4.8, -4.79, 37.16], [-3.67, -3.29, 37.16], [1.57, -6.74, 35.36], [-5.13, -5.23, 35.34], [-6.02, -3.81, 34.5], [-4.88, -2.32, 34.46], [-5.03, -7.74, 32.55], [-3.88, -6.22, 32.57], [-4.8, -4.77, 31.92], [-3.62, -3.24, 31.76], [0.42, -5.67, 48.61], [-6.37, -4.27, 48.82], [0.58, -2.87, 48.03], [-6.13, -1.37, 47.96], [-0.88, -4.78, 46.12], [0.25, -3.29, 46.15], [-0.64, -1.89, 45.26], [-7.34, -0.39, 45.26], [0.34, -5.76, 43.46], [-6.36, -4.25, 43.46], [0.59, -2.85, 42.56], [-6.12, -1.35, 42.56], [-0.88, -4.79, 40.76], [0.25, -3.29, 40.76], [-0.64, -1.89, 39.86], [-7.34, -0.38, 39.86], [0.34, -5.76, 38.06], [-6.36, -4.25, 38.06], [0.59, -2.85, 37.16], [-6.12, -1.35, 37.16], [-0.89, -4.79, 35.38], [0.25, -3.29, 35.36], [-0.62, -1.87, 34.5], [-7.32, -0.38, 34.42], [0.34, -5.75, 32.71], [-6.37, -4.25, 32.69], [0.53, -2.87, 31.79], [-6.13, -1.44, 31.72], [-4.48, -1.79, 48.61], [-3.43, -0.39, 48.82], [-2.36, -6.75, 48.03], [-1.23, -5.24, 47.96], [-5.77, -0.91, 46.12], [-2.69, -7.16, 46.15], [-3.58, -5.77, 45.26], [-2.45, -4.26, 45.26], [-4.56, -1.88, 43.46], [-3.42, -0.38, 43.46], [-2.35, -6.73, 42.56], [-1.22, -5.22, 42.56], [-5.78, -0.92, 40.76], [-2.69, -7.16, 40.76], [-3.58, -5.76, 39.86], [-2.44, -4.26, 39.86], [-4.56, -1.88, 38.06], [-3.42, -0.38, 38.06], [-2.35, -6.73, 37.16], [-1.22, -5.22, 37.16], [-5.79, -0.92, 35.36], [-2.71, -7.16, 35.36], [-3.57, -5.78, 34.46], [-2.45, -4.27, 34.43], [-4.61, -1.86, 32.65], [-3.45, -0.39, 32.74], [-2.24, -6.72, 31.81], [-1.17, -5.25, 31.74], [-2.03, -3.73, 48.61], [-0.98, -2.33, 48.82], [-1.87, -0.94, 48.03], [1.21, -7.18, 47.96], [-3.32, -2.85, 46.12], [-2.2, -1.35, 46.15], [-1.13, -7.7, 45.26], [0.0, -6.2, 45.26], [-2.11, -3.82, 43.46], [-0.98, -2.32, 43.46], [-1.86, -0.92, 42.56], [1.23, -7.16, 42.56], [-3.33, -2.85, 40.76], [-2.2, -1.35, 40.76], [-1.13, -7.7, 39.86], [0.0, -6.19, 39.86], [-2.11, -3.82, 38.06], [-0.98, -2.32, 38.06], [-1.86, -0.92, 37.16], [1.23, -7.16, 37.16], [-3.33, -2.86, 35.36], [-2.19, -1.36, 35.36], [-1.14, -7.68, 34.54], [-0.01, -6.19, 34.5], [-2.06, -3.88, 32.63], [-1.02, -2.32, 32.67], [-1.8, -0.76, 32.11], [1.22, -7.1, 31.85]], "relaxed_positions_A": [[-5.88, -1.61, 7.18], [0.0, -2.63, 7.73], [-5.87, -5.06, 7.66], [-0.0, -7.41, 8.07], [0.0, -0.58, 8.85], [-0.0, -3.2, 9.95], [-5.88, -4.21, 10.71], [0.0, -6.54, 10.89], [0.0, -1.15, 11.04], [-5.88, -2.17, 11.76], [-5.88, -4.72, 13.02], [0.0, -5.71, 13.8], [0.0, -0.32, 13.91], [-5.88, -2.67, 14.02], [0.0, -3.66, 14.8], [0.0, -6.21, 16.07], [-5.88, -7.2, 16.85], [-5.88, -1.8, 16.96], [0.0, -4.15, 17.07], [-5.88, -5.14, 17.85], [-5.88, -7.69, 19.12], [-5.88, -0.94, 19.9], [0.0, -3.29, 20.01], [-5.88, -5.64, 20.12], [0.0, -6.63, 20.9], [-5.88, -1.43, 22.17], [0.0, -2.42, 22.95], [-5.88, -4.77, 23.06], [0.0, -7.13, 23.18], [0.0, -0.37, 23.95], [-0.02, -2.93, 25.24], [-5.88, -3.91, 25.99], [-0.01, -6.26, 26.21], [-0.0, -0.87, 26.21], [-5.85, -1.84, 26.99], [-5.81, -4.42, 28.29], [0.02, -5.38, 29.24], [-1.91, -7.74, 29.56], [-5.87, -2.28, 29.24], [0.09, -3.24, 30.03], [-1.96, -1.61, 7.18], [-3.92, -2.63, 7.73], [-1.96, -5.06, 7.66], [-3.92, -7.41, 8.07], [-3.92, -0.58, 8.85], [-3.92, -3.2, 9.95], [-1.96, -4.21, 10.71], [-3.92, -6.54, 10.89], [-3.92, -1.15, 11.04], [-1.96, -2.17, 11.76], [-1.96, -4.72, 13.02], [-3.92, -5.71, 13.8], [-3.92, -0.32, 13.91], [-1.96, -2.67, 14.02], [-3.92, -3.66, 14.8], [-3.92, -6.21, 16.07], [-1.96, -7.2, 16.85], [-1.96, -1.8, 16.96], [-3.92, -4.15, 17.07], [-1.96, -5.14, 17.85], [-1.96, -7.69, 19.12], [-1.96, -0.94, 19.9], [-3.92, -3.29, 20.01], [-1.96, -5.64, 20.12], [-3.92, -6.63, 20.9], [-1.96, -1.43, 22.17], [-3.92, -2.42, 22.95], [-1.96, -4.77, 23.06], [-3.92, -7.13, 23.18], [-3.92, -0.37, 23.95], [-3.89, -2.92, 25.23], [-1.94, -3.94, 25.99], [-3.9, -6.27, 26.09], [-3.9, -0.89, 26.2], [-1.98, -1.91, 27.11], [-1.96, -4.46, 28.37], [-3.97, -5.49, 28.86], [0.01, -0.03, 29.03], [-1.93, -2.45, 29.23], [-4.14, -3.79, 30.49], [-4.98, -7.58, 48.69], [-3.93, -6.18, 48.89], [-4.82, -4.79, 48.1], [-3.69, -3.28, 48.03], [1.56, -6.7, 46.19], [-5.15, -5.2, 46.23], [-6.04, -3.81, 45.34], [-4.91, -2.3, 45.33], [-5.06, -7.67, 43.53], [-3.92, -6.17, 43.53], [-4.81, -4.77, 42.63], [-3.68, -3.26, 42.63], [1.56, -6.7, 40.83], [-5.15, -5.2, 40.83], [-6.04, -3.8, 39.93], [-4.9, -2.3, 39.93], [-5.06, -7.67, 38.13], [-3.92, -6.17, 38.13], [-4.81, -4.77, 37.23], [-3.68, -3.26, 37.23], [1.56, -6.71, 35.42], [-5.14, -5.2, 35.42], [-6.04, -3.79, 34.55], [-4.89, -2.3, 34.53], [-5.04, -7.72, 32.62], [-3.9, -6.2, 32.65], [-4.83, -4.75, 31.97], [-3.65, -3.24, 31.83], [0.41, -5.64, 48.69], [-6.38, -4.24, 48.89], [0.57, -2.85, 48.1], [-6.14, -1.35, 48.03], [-0.88, -4.76, 46.19], [0.24, -3.26, 46.23], [-0.65, -1.87, 45.34], [-7.35, -0.36, 45.33], [0.33, -5.74, 43.53], [-6.37, -4.23, 43.53], [0.58, -2.83, 42.63], [-6.13, -1.33, 42.63], [-0.89, -4.77, 40.83], [0.24, -3.26, 40.83], [-0.65, -1.86, 39.93], [-7.35, -0.36, 39.93], [0.33, -5.74, 38.13], [-6.37, -4.23, 38.13], [0.58, -2.83, 37.23], [-6.13, -1.33, 37.23], [-0.91, -4.76, 35.44], [0.23, -3.26, 35.43], [-0.63, -1.85, 34.55], [-7.33, -0.36, 34.5], [0.31, -5.72, 32.76], [-6.4, -4.22, 32.75], [0.51, -2.84, 31.83], [-6.15, -1.41, 31.81], [-4.49, -1.77, 48.69], [-3.44, -0.37, 48.89], [-2.37, -6.72, 48.1], [-1.24, -5.22, 48.03], [-5.78, -0.89, 46.19], [-2.7, -7.14, 46.23], [-3.59, -5.74, 45.34], [-2.46, -4.24, 45.33], [-4.57, -1.86, 43.53], [-3.43, -0.36, 43.53], [-2.36, -6.7, 42.63], [-1.23, -5.2, 42.63], [-5.79, -0.89, 40.83], [-2.7, -7.14, 40.83], [-3.59, -5.74, 39.93], [-2.45, -4.23, 39.93], [-4.57, -1.86, 38.13], [-3.43, -0.36, 38.13], [-2.36, -6.7, 37.23], [-1.23, -5.2, 37.23], [-5.8, -0.9, 35.42], [-2.72, -7.14, 35.44], [-3.59, -5.75, 34.51], [-2.46, -4.24, 34.5], [-4.63, -1.84, 32.71], [-3.47, -0.37, 32.82], [-2.27, -6.71, 31.86], [-1.2, -5.23, 31.81], [-2.04, -3.71, 48.69], [-0.99, -2.31, 48.89], [-1.88, -0.91, 48.1], [1.21, -7.16, 48.03], [-3.33, -2.82, 46.19], [-2.21, -1.33, 46.23], [-1.14, -7.68, 45.34], [-0.01, -6.17, 45.33], [-2.12, -3.8, 43.53], [-0.98, -2.3, 43.53], [-1.87, -0.89, 42.63], [1.22, -7.14, 42.63], [-3.34, -2.83, 40.83], [-2.21, -1.33, 40.83], [-1.14, -7.67, 39.93], [-0.01, -6.17, 39.93], [-2.12, -3.8, 38.13], [-0.98, -2.3, 38.13], [-1.87, -0.89, 37.23], [1.22, -7.14, 37.23], [-3.34, -2.84, 35.42], [-2.2, -1.33, 35.44], [-1.15, -7.66, 34.6], [-0.02, -6.16, 34.57], [-2.08, -3.86, 32.68], [-1.04, -2.3, 32.73], [-1.83, -0.74, 32.14], [1.2, -7.09, 31.94]], "largest_force_eV_per_A": 0.05}, "notes_on_the_results": {"warnings": ["The joined cell has next to no gap in r²SCAN, so the offsets depend on how the states there are filled."]}, "run_times": ["structure search with the learned potential PET-MAD and D3 (192 atoms): 387 s on 16 vCPUs (AMD EPYC).", "r²SCAN+rVV10 potentials and edges of a bulk crystal in our DFT code (5 atoms): 4 s on 16 vCPUs (AMD EPYC).", "HSE06 band edges of a bulk crystal in our DFT code (5 atoms): 28 s on 16 vCPUs (AMD EPYC).", "r²SCAN+rVV10 potentials and edges of a bulk crystal in our DFT code (4 atoms): 4 s on 16 vCPUs (AMD EPYC).", "HSE06 band edges of a bulk crystal in our DFT code (4 atoms): 8 s on 16 vCPUs (Intel Xeon).", "r²SCAN+rVV10 relaxation of a slab in our DFT code, 3 runs (80 to 192 atoms): 641 to 6,449 s each on 16 vCPUs (AMD EPYC).", "r²SCAN+rVV10 single point of a slab in our DFT code, 2 runs (80 to 192 atoms): 574 to 11,967 s each on 16 vCPUs (AMD EPYC).", "r²SCAN+rVV10 relaxation of a slab in our DFT code (112 atoms): 39 s on 16 vCPUs (AMD EPYC).", "r²SCAN+rVV10 single point of a slab in our DFT code (112 atoms): 41 s on 16 vCPUs (AMD EPYC)."]}